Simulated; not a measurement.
{"material": "C2/m Ga₂O₃(100) on Fm-3m PbS(100)", "family": "junctions of semiconductors and insulators", "design": {"substrate": "PbS", "film": "Ga2O3", "fit": 1}, "method": "One abrupt interface between two stoichiometric slabs in vacuum, at 0 K, with the film strained to the substrate. Indices are on the axes of each space group's standard setting. Each crystal was relaxed beforehand in r²SCAN+rVV10 in VASP. The learned potential PET-MAD ranked its faces and endings, and with D3 chose the arrangement, and but for magnetic metals and some other magnets set the film's thinning and inner displacements and each slab's far face, which DFT holds as they are. r²SCAN+rVV10 in our DFT code (PAW, 480 eV, dipole correction) relaxed up to 6 Å on each side of the interface, and the same atoms of each slab alone, for up to three pairs of endings. The values are those of the pair with the highest work of separation less the cost of its two cuts, which is the potential's less what the bare slabs gain in DFT. Band edges are those of the unstrained bulk crystals in HSE06, plus any spin–orbit shift, lined up by the atoms' potentials in each slab's middle, and followed to the interface along any field there. The spin–orbit shifts of PbS are HSE06's own, on that build. They're how far the whole zone's edges move, against the mean potential, when the coupling is turned on. The spin–orbit shifts of Ga₂O₃ are from r²SCAN in VASP.", "check_against_measurements": {"summary": "The valence offsets were compared with published measurements on 103 pairs, whatever face was measured, and the conduction offsets on 40, many of them derived from measured gaps. They were 0.91 and 0.93 eV off (root mean square). Half of the valence offsets were within 0.38 eV, but 19 missed by over 1 eV, and the worst by 3.9 eV. Sorted afterwards, those with a face that is said to be made neutral by a partly filled plane, or with a warning of a field, did no better than predicting no change, and those with a gap of over 6 eV were about 1.2 eV off. The work and the dipole are unchecked. About a fifth of the library was added after this comparison: most of its magnets, ordered alloys and semimetals, every crystal of over 24 atoms, and those with Pr, Nd or a noble gas.", "properties": {"valence offset": {"bar": "missed, with a mean error in a change of 0.92 eV, against a bar of 0.35 and 1.76 for predicting no change", "least_change_taken_as_resolved": "0.95 eV"}, "conduction offset": {"bar": "missed, with a mean error in a change of 0.70 eV, against a bar of 0.35 and 1.42 for predicting no change", "least_change_taken_as_resolved": "0.95 eV"}}}, "known_limit": "Our DFT code often warns that a k-mesh, which is shifted off Γ, lacks the crystal's symmetry. For 107 bulk crystals with that warning, the HSE06 gaps were within 0.1 eV of VASP's. Its effect on the slabs is untested.", "warnings": ["Nothing tests how far the two crystals would react in time, or whether this interface could be grown. Other faces, endings or oxygen contents can give very different values."], "caution": "Some of these results are doubtful; see the notes after them.", "substrate": {"formula": "PbS", "space_group": "Fm-3m", "lattice_lengths_A": [5.944, 5.944, 5.944], "face": "(100)", "cells_in_the_ending": 1, "outer_planes_before_relaxing": "PbS, PbS at 3.0 Å", "on_the_relaxed_bare_face": "each element's outermost atom lies at a depth of 0.0 Å for Pb and 0.0 Å for S", "hse06_gap_eV": 0.3, "r2scan_rvv10_gap_without_spin_orbit_coupling_eV": 0.59, "spin_orbit_coupling_included": true, "bare_ionisation_energy_eV": 4.41, "bare_electron_affinity_eV": 4.1}, "film": {"formula": "Ga2O3", "space_group": "C2/m", "lattice_lengths_A": [12.235, 3.04, 5.807], "face": "(100)", "cells_in_the_ending": 1, "outer_planes_before_relaxing": "GaO₂, Ga at 1.0 Å, O₂ at 2.1 Å", "on_the_relaxed_bare_face": "each element's outermost atom lies at a depth of 0.0 Å for O and 0.3 Å for Ga", "note": "The lattice lengths are the unstrained crystal's, and the bare levels the strained film's.", "hse06_gap_eV": 4.17, "r2scan_rvv10_gap_without_spin_orbit_coupling_eV": 2.97, "spin_orbit_coupling_included": true, "bare_ionisation_energy_eV": 8.17, "bare_electron_affinity_eV": 4.01}, "fit": "2 cells of Ga₂O₃(100) on 2 of PbS(100), with [010] along [001], in 35.3 Å² and 112 atoms; the film is strained by +2.4% and −2.2% in the plane and +0.0% along its normal", "values": {"valence_offset_eV": -3.03, "conduction_offset_eV": 0.84, "work_of_separation_J_per_m2": 0.54, "shortest_distance_across_A": 2.82, "interface_dipole_eV": 0.74, "alignment": "straddling (type I), with the lower conduction edge in PbS and the higher valence edge in PbS"}, "standard_errors": {}, "definitions": {"valence_offset_eV": "The film's valence edge less the substrate's.", "conduction_offset_eV": "The film's conduction edge less the substrate's.", "work_of_separation_J_per_m2": "The energy to part the interface into two relaxed slabs, with the film still strained.", "shortest_distance_across_A": "The shortest distance between an atom of the substrate and one of the film.", "interface_dipole_eV": "How far joining raises the film's levels against the substrate's, from where a common vacuum level puts them."}, "search": ["the learned potential PET-MAD, with D3's dispersion, relaxed 32 placings, and has a work of separation of 0.55 J/m² for this one", "PbS ends, before relaxing and in one cell of its face, in PbS, PbS at 3.0 Å", "Ga₂O₃ ends, before relaxing and in one cell of its face, in GaO₂, Ga at 1.0 Å, O₂ at 2.1 Å"], "other_endings": [], "bonding": "shortest distance across 2.82 Å (Ga–S, the film's atom first); contacts within 1.17 times their covalent radii and 0.7 Å of both atoms' shortest: Ga–Pb 2.8 per nm² at 3.10 Å", "structure": {"cell_A": [[4.203, 4.203, 0.0], [-4.203, 4.203, 0.0], [0.0, 0.0, 60.48]], "symbols": "Pb S Pb S Pb S Pb S Pb S Pb S Pb S Pb S Pb S Pb S Pb S Pb S Pb S Pb S Pb S Pb S O O Ga Ga O O Ga Ga O O O O Ga Ga O O Ga Ga O O O O Ga Ga O O Ga Ga O O O O Ga Ga O O Ga Ga O O O O Ga Ga O O Ga Ga O O O O Ga Ga O O Ga Ga O O O O Ga Ga O O Ga Ga O O O O Ga Ga O O Ga Ga O O", "substrate_atoms": 32, "positions_from_the_learned_potential_A": [[-2.1, 6.31, 7.56], [0.01, 0.01, 7.61], [-4.2, 4.2, 10.38], [-2.1, 6.3, 10.34], [2.1, 2.1, 13.49], [0.0, 0.0, 13.49], [0.0, 0.0, 16.47], [2.1, 2.1, 16.47], [2.1, 2.1, 19.44], [0.0, 0.0, 19.44], [0.0, 0.0, 22.41], [-2.1, 6.3, 22.41], [2.11, 2.14, 25.51], [0.0, 0.05, 25.55], [0.0, 8.34, 28.44], [2.08, 2.23, 28.21], [-2.1, 2.1, 7.56], [0.01, 4.21, 7.61], [0.0, 4.2, 10.38], [-2.1, 2.1, 10.34], [-2.1, 2.1, 13.49], [0.0, 4.2, 13.49], [-0.0, 4.2, 16.47], [-2.1, 2.1, 16.47], [2.1, 6.3, 19.44], [-0.0, 4.2, 19.44], [-0.0, 4.2, 22.41], [-2.1, 2.1, 22.41], [-2.1, 2.15, 25.51], [0.01, 4.26, 25.51], [0.04, 4.09, 28.3], [-2.08, 2.27, 28.28], [-0.21, 4.82, 52.92], [2.18, 2.42, 52.9], [-0.07, 6.77, 52.63], [0.98, 3.62, 52.08], [2.02, 4.68, 50.98], [-0.04, 6.75, 50.74], [-1.12, 5.72, 49.69], [-0.0, 2.51, 49.04], [1.92, 2.69, 48.89], [0.05, 4.56, 48.83], [1.96, 4.74, 47.01], [-2.03, 4.55, 46.92], [-0.1, 4.72, 46.84], [3.11, 3.6, 46.06], [2.02, 2.58, 44.99], [-0.01, 4.62, 44.91], [1.01, 5.7, 43.84], [2.12, 2.47, 43.06], [-0.15, 6.85, 42.98], [2.16, 4.56, 42.89], [1.96, 2.63, 41.07], [0.07, 4.55, 40.98], [2.0, 4.72, 40.9], [-1.09, 5.7, 40.12], [-0.07, 6.78, 39.05], [2.1, 4.61, 38.97], [1.01, 3.6, 37.9], [-2.08, 4.57, 37.12], [-0.15, 4.74, 37.04], [2.16, 2.46, 36.95], [-0.13, 6.84, 35.12], [0.1, 2.41, 35.05], [2.02, 2.58, 34.96], [1.05, 5.69, 34.26], [-0.04, 4.66, 33.23], [2.1, 2.49, 32.99], [3.13, 3.57, 31.94], [-0.03, 4.64, 31.37], [1.94, 4.74, 31.07], [0.11, 6.6, 31.02], [-2.32, 2.72, 52.92], [0.08, 0.32, 52.9], [-2.17, 4.67, 52.63], [-1.12, 1.52, 52.08], [-0.08, 2.58, 50.98], [-2.14, 4.65, 50.74], [-3.22, 3.62, 49.69], [2.1, 4.61, 49.04], [-0.18, 0.59, 48.89], [-2.05, 2.46, 48.83], [-0.14, 2.64, 47.01], [0.07, 6.65, 46.92], [-2.2, 2.62, 46.84], [1.0, 1.5, 46.06], [-0.08, 0.48, 44.99], [-2.11, 2.52, 44.91], [-1.09, 3.6, 43.84], [0.02, 0.37, 43.06], [-2.26, 4.75, 42.98], [0.06, 2.46, 42.89], [-0.14, 0.53, 41.07], [-2.03, 2.45, 40.98], [-0.1, 2.62, 40.9], [-3.19, 3.59, 40.12], [-2.17, 4.68, 39.05], [-0.0, 2.51, 38.97], [-1.09, 1.49, 37.9], [0.02, 6.67, 37.12], [-2.25, 2.64, 37.04], [0.06, 0.36, 36.95], [-2.24, 4.73, 35.13], [2.21, 4.51, 35.04], [-0.08, 0.48, 34.96], [-1.08, 3.56, 34.26], [-2.14, 2.55, 33.16], [0.0, 0.42, 32.98], [1.05, 1.47, 31.9], [-2.11, 2.51, 31.24], [-0.14, 2.67, 31.04], [-1.97, 4.48, 31.02]], "relaxed_positions_A": [[-2.1, 6.31, 7.56], [0.01, 0.01, 7.61], [-4.2, 4.2, 10.38], [-2.1, 6.3, 10.34], [2.1, 2.1, 13.49], [0.0, 0.0, 13.49], [0.0, 0.0, 16.47], [2.1, 2.1, 16.47], [2.1, 2.1, 19.44], [0.0, 0.0, 19.44], [0.0, 0.0, 22.41], [-2.1, 6.3, 22.41], [2.12, 2.14, 25.48], [0.01, 0.08, 25.55], [0.01, 8.37, 28.41], [2.1, 2.26, 28.22], [-2.1, 2.1, 7.56], [0.01, 4.21, 7.61], [0.0, 4.2, 10.38], [-2.1, 2.1, 10.34], [-2.1, 2.1, 13.49], [0.0, 4.2, 13.49], [0.0, 4.2, 16.47], [-2.1, 2.1, 16.47], [2.1, 6.3, 19.44], [0.0, 4.2, 19.44], [0.0, 4.2, 22.41], [-2.1, 2.1, 22.41], [-2.09, 2.15, 25.46], [0.02, 4.28, 25.49], [0.07, 4.13, 28.26], [-2.08, 2.29, 28.34], [-0.22, 4.79, 52.87], [2.18, 2.39, 52.85], [-0.07, 6.74, 52.59], [0.98, 3.59, 52.03], [2.02, 4.65, 50.94], [-0.05, 6.72, 50.7], [-1.12, 5.69, 49.65], [-0.01, 2.48, 48.99], [1.91, 2.66, 48.85], [0.04, 4.53, 48.78], [1.96, 4.71, 46.97], [-2.04, 4.52, 46.88], [-0.11, 4.69, 46.79], [3.1, 3.57, 46.02], [2.02, 2.55, 44.95], [-0.01, 4.59, 44.87], [1.01, 5.67, 43.8], [2.11, 2.44, 43.02], [-0.16, 6.82, 42.94], [2.16, 4.53, 42.85], [1.96, 2.6, 41.03], [0.07, 4.52, 40.94], [2.0, 4.69, 40.85], [-1.1, 5.67, 40.08], [-0.08, 6.75, 39.01], [2.1, 4.58, 38.93], [1.01, 3.57, 37.86], [-2.08, 4.54, 37.08], [-0.15, 4.71, 37.0], [2.16, 2.43, 36.91], [-0.13, 6.81, 35.09], [0.09, 2.37, 35.02], [2.01, 2.55, 34.9], [1.05, 5.65, 34.2], [-0.05, 4.61, 33.19], [2.09, 2.46, 32.97], [3.13, 3.53, 31.9], [-0.03, 4.6, 31.33], [1.93, 4.7, 31.06], [0.1, 6.55, 31.01], [-2.32, 2.69, 52.87], [0.08, 0.29, 52.85], [-2.17, 4.64, 52.59], [-1.13, 1.49, 52.03], [-0.08, 2.55, 50.94], [-2.15, 4.62, 50.7], [-3.23, 3.59, 49.65], [2.09, 4.58, 48.99], [-0.19, 0.56, 48.85], [-2.06, 2.43, 48.78], [-0.15, 2.61, 46.97], [0.06, 6.62, 46.88], [-2.21, 2.59, 46.79], [1.0, 1.47, 46.02], [-0.08, 0.45, 44.95], [-2.11, 2.49, 44.87], [-1.1, 3.57, 43.8], [0.01, 0.34, 43.02], [-2.26, 4.72, 42.94], [0.05, 2.43, 42.85], [-0.14, 0.5, 41.03], [-2.03, 2.42, 40.94], [-0.1, 2.59, 40.85], [-3.2, 3.56, 40.08], [-2.18, 4.65, 39.01], [-0.01, 2.48, 38.93], [-1.09, 1.46, 37.86], [0.02, 6.64, 37.08], [-2.25, 2.61, 37.0], [0.06, 0.33, 36.91], [-2.24, 4.69, 35.09], [2.2, 4.48, 35.02], [-0.08, 0.45, 34.9], [-1.09, 3.52, 34.2], [-2.14, 2.5, 33.11], [-0.01, 0.37, 32.95], [1.04, 1.43, 31.87], [-2.11, 2.47, 31.15], [-0.14, 2.63, 31.03], [-1.98, 4.44, 31.01]], "largest_force_eV_per_A": 0.037}, "notes_on_the_results": {"warnings": ["Spin–orbit coupling may close or invert PbS's gap, so its edges may be out by a few tenths of an eV.", "The comparison with measurements had no search of the whole zone, and took every spin–orbit shift from r²SCAN, so it doesn't test how the edges of PbS are found here."]}, "run_times": ["structure search with the learned potential PET-MAD and D3 (112 atoms): 180 s on 16 vCPUs (Intel Xeon).", "r²SCAN+rVV10 potentials and edges of a bulk crystal in our DFT code, 2 runs (2 to 10 atoms): 5 to 6 s each on 16 vCPUs (AMD EPYC).", "HSE06 band edges of a bulk crystal in our DFT code, 2 runs (2 to 10 atoms): 8 to 10 s each on 16 vCPUs (AMD EPYC).", "r²SCAN+rVV10 relaxation of a slab in our DFT code, 3 runs (32 to 112 atoms): 35 to 517 s each on 16 vCPUs (AMD EPYC, Intel Xeon).", "r²SCAN+rVV10 single point of a slab in our DFT code, 3 runs (32 to 112 atoms): 26 to 288 s each on 16 vCPUs (AMD EPYC, Intel Xeon).", "HSE06 band edges of PbS, at listed points and over the zone, in our DFT code (2 atoms): 9 s on 16 vCPUs (AMD EPYC).", "HSE06 band edges of PbS over the zone, without and with spin–orbit coupling, each started from r²SCAN, in our DFT code (2 atoms): 54 s on 16 vCPUs (Intel Xeon).", "HSE06 band edges of Ga₂O₃, at listed points and over the zone, in our DFT code (10 atoms): 12 s on 16 vCPUs (Intel Xeon)."]}